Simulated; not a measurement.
{"material": "Pm-3m ZrRu(110) on Cc Cu₂GeSe₃(010)", "family": "metals on semiconductors and insulators", "design": {"substrate": "Cu2GeSe3", "film": "ZrRu", "fit": 1}, "method": "One abrupt interface between two stoichiometric slabs in vacuum, at 0 K, with the film strained to the substrate. Indices are on the axes of each space group's standard setting. Each crystal was relaxed beforehand in r²SCAN+rVV10 in VASP. The learned potential PET-MAD ranked its faces and endings, and with D3 chose the arrangement, and but for magnetic metals and some other magnets set the film's thinning and inner displacements and each slab's far face, which DFT holds as they are. r²SCAN+rVV10 in our DFT code (PAW, 480 eV, dipole correction) relaxed up to 6 Å on each side of the interface, and the same atoms of each slab alone, for up to three pairs of endings. The values are those of the pair with the highest work of separation less the cost of its two cuts, which is the potential's less what the bare slabs gain in DFT. Band edges are those of the unstrained bulk crystals in HSE06, plus any spin–orbit shift from r²SCAN in VASP, lined up by the atoms' potentials in each slab's middle, and followed to the interface along any field there.", "check_against_measurements": {"summary": "The barriers were compared with published measurements on 249 pairs, whatever face was measured and with a pair's two barriers related by its measured gap, and were 0.45 eV off for electrons and 0.53 for holes (root mean square), with the largest misses on wide gaps. Their differences between two substrates under one metal beat predicting none, though for electrons only narrowly without the gaps of over 5 eV, but those between two metals on one substrate didn't: they were 0.44 eV off against 0.38, though 70% of those measured at 0.2 eV or more had the right sign. The works were compared with those of 62 pairs, mostly from liquid drops on ceramics or glass and then raised by 28% (the median by which the solid metals' calculated surface energies exceed their liquids' measured surface tensions), and were 0.76 J/m² too high on average, most of all on nitrides, SiC and diamond, and their differences were worse than predicting none (1.04 against 0.54 J/m²). The dipole is unchecked. Where two metals' barriers were calculated to differ by 0.65 eV or more, the measured difference was typically a third of that, so a ranking of metals is the calculation's, and may not hold in real contacts. The 25 electron barriers that were calculated at 0.6 eV or less, with 1.5 eV or more for holes, were 0.5 eV too low on average. About a fifth of the library was added after this comparison: most of its magnets, ordered alloys and semimetals, every crystal of over 24 atoms, and those with Pr, Nd or a noble gas. Eleven electron barriers with those metals, seven of them Cr's, were then 0.77 eV off, or 0.43 without Cr on BN, which was 2.2 eV too low. Three more were stopped unfinished.", "properties": {"electron barrier": {"bar": "missed, with an error in a change of substrate of 0.63 eV, against a bar of 0.40 and 1.31 for predicting no change", "least_change_taken_as_resolved": "0.65 eV"}, "hole barrier": {"bar": "missed, with an error in a change of substrate of 0.80 eV, against a bar of 0.40 and 1.71 for predicting no change", "least_change_taken_as_resolved": "0.8 eV"}}, "failed": {"a barrier's change between two metals on one substrate": "an error of 0.44 eV, against a bar of 0.40 and 0.38 for predicting no change", "work of separation": "an error in a change of 1.04 J/m², against a bar of 0.45 and 0.54 for predicting no change"}}, "known_limit": "Against measurements of liquid metals on crystals with a gap, this method's works of separation did worse than predicting no change. They are those of ideal, clean faces, and can be many times the measured ones, above all on diamond, SiC and nitrides. Our DFT code often warns that a k-mesh, which is shifted off Γ, lacks the crystal's symmetry. For 107 bulk crystals with that warning, the HSE06 gaps were within 0.1 eV of VASP's. Its effect on the slabs is untested.", "warnings": ["Nothing tests how far the two crystals would react in time, or whether this interface could be grown. Other faces, endings or oxygen contents can give very different values."], "caution": "Some of these results are doubtful; see the notes after them.", "substrate": {"formula": "Cu2GeSe3", "space_group": "Cc", "lattice_lengths_A": [6.754, 11.783, 6.797], "face": "(010)", "cells_in_the_ending": 1, "outer_planes_before_relaxing": "CuGeSe₂, Cu₂Se₂ at 1.9 Å", "on_the_relaxed_bare_face": "each element's outermost atom lies at a depth of 0.0 Å for Se, 0.8 Å for Ge and 0.8 Å for Cu", "hse06_gap_eV": 0.48, "r2scan_rvv10_gap_without_spin_orbit_coupling_eV": 0.08, "spin_orbit_coupling_included": true, "bare_ionisation_energy_eV": 5.32, "bare_electron_affinity_eV": 4.84}, "film": {"formula": "ZrRu", "space_group": "Pm-3m", "lattice_lengths_A": [3.254, 3.254, 3.254], "face": "(110)", "cells_in_the_ending": 1, "outer_planes_before_relaxing": "ZrRu, ZrRu at 2.3 Å", "on_the_relaxed_bare_face": "each element's outermost atom lies at a depth of 0.0 Å for Zr and 0.3 Å for Ru", "note": "The lattice lengths are the unstrained crystal's, and the bare levels the strained film's.", "bare_work_function_eV": 4.34}, "fit": "6 cells of ZrRu(110) on 2 of Cu₂GeSe₃(010), with [1-12] along [101], in 86.7 Å² and 156 atoms; the film is strained by −1.3% and −2.2% in the plane and +1.6% along its normal", "values": {"electron_barrier_eV": -0.14, "hole_barrier_eV": 0.62, "work_of_separation_J_per_m2": 2.66, "shortest_distance_across_A": 2.34, "interface_dipole_eV": -0.36}, "standard_errors": {"electron_barrier_eV": 0.2, "hole_barrier_eV": 0.2, "interface_dipole_eV": 0.2}, "definitions": {"electron_barrier_eV": "The substrate's conduction edge less the Fermi level.", "hole_barrier_eV": "The Fermi level less the substrate's valence edge.", "work_of_separation_J_per_m2": "The energy to part the interface into two relaxed slabs, with the film still strained.", "shortest_distance_across_A": "The shortest distance between an atom of the substrate and one of the film.", "interface_dipole_eV": "How far joining raises the film's levels against the substrate's, from where a common vacuum level puts them.", "standard_errors": "Rough allowances for tied endings, a field in a slab, charge in r²SCAN's bands or a semimetal's gap on the k-mesh. They aren't statistical, and leave out the method's own error."}, "search": ["the learned potential PET-MAD, with D3's dispersion, relaxed 32 placings, and has a work of separation of 2.81 J/m² for this one", "Cu₂GeSe₃ ends, before relaxing and in one cell of its face, in CuGeSe₂, Cu₂Se₂ at 1.9 Å", "ZrRu ends, before relaxing and in one cell of its face, in ZrRu, ZrRu at 2.3 Å"], "other_endings": [], "bonding": "shortest distance across 2.34 Å (Ru–Ge, the film's atom first); contacts within 1.17 times their covalent radii and 0.7 Å of both atoms' shortest: Ru–Ge 3.5 per nm² at 2.34–2.99 Å, Ru–Se 4.6 per nm² at 2.54–2.73 Å, Ru–Cu 2.3 per nm² at 2.59 Å, Zr–Se 9.2 per nm² at 2.68–2.97 Å, Zr–Cu 4.6 per nm² at 2.73–2.99 Å, Zr–Ge 3.5 per nm² at 2.79–3.10 Å", "structure": {"cell_A": [[-4.526, 6.421, 0.0], [-8.983, -6.421, 0.0], [0.0, 0.0, 48.0]], "symbols": "Se Se Cu Ge Cu Se Se Cu Ge Cu Se Se Se Se Cu Ge Cu Se Se Cu Ge Cu Se Se Se Se Cu Ge Cu Se Se Cu Ge Cu Se Se Se Se Cu Ge Cu Se Se Cu Ge Cu Se Se Se Se Cu Ge Cu Se Se Cu Ge Cu Se Se Se Se Cu Ge Cu Se Se Cu Ge Cu Se Se Se Se Cu Ge Cu Se Se Cu Ge Cu Se Se Se Se Cu Ge Cu Se Se Cu Ge Cu Se Se Zr Ru Zr Ru Zr Ru Zr Ru Zr Ru Zr Ru Zr Ru Zr Ru Zr Ru Zr Ru Zr Ru Zr Ru Zr Ru Zr Ru Zr Ru Zr Ru Zr Ru Zr Ru Zr Ru Zr Ru Zr Ru Zr Ru Zr Ru Zr Ru Zr Ru Zr Ru Zr Ru Zr Ru Zr Ru Zr Ru", "substrate_atoms": 96, "positions_from_the_learned_potential_A": [[-4.69, 3.98, 7.37], [-2.41, 0.84, 7.27], [-0.51, -0.23, 8.16], [-2.7, 3.0, 8.04], [-3.35, 0.12, 9.37], [-10.21, -2.31, 9.47], [-5.67, 0.87, 9.51], [-7.95, -3.13, 9.44], [-9.09, -6.27, 11.41], [-2.28, 3.2, 11.44], [-4.57, 4.08, 11.44], [-2.38, 0.82, 11.45], [-10.27, -2.38, 13.44], [-5.66, 0.86, 13.44], [-3.39, 0.0, 13.45], [-8.0, -3.07, 13.46], [-0.09, 0.03, 15.35], [-4.59, 4.08, 15.38], [-2.32, 0.86, 15.39], [-2.35, 3.24, 15.42], [-3.51, 0.14, 17.31], [-7.88, -3.21, 17.33], [-10.15, -2.35, 17.34], [-5.77, 0.83, 17.34], [-4.66, 4.04, 19.33], [-2.28, 0.86, 19.33], [-0.01, 0.0, 19.34], [-2.39, 3.35, 19.36], [-3.46, 0.03, 21.25], [-10.19, -2.35, 21.27], [-5.7, 0.86, 21.29], [-7.96, -3.18, 21.31], [-0.13, 0.14, 23.2], [-2.28, 3.21, 23.22], [-4.55, 4.07, 23.23], [-2.4, 0.83, 23.23], [-10.22, -2.36, 25.18], [-5.68, 0.85, 25.24], [-3.48, -0.09, 25.12], [-7.96, -3.07, 25.27], [-0.13, 0.08, 27.11], [-4.57, 4.11, 27.19], [-2.36, 0.82, 27.03], [-2.42, 3.15, 26.99], [-3.05, 0.67, 29.25], [-7.54, -3.17, 29.25], [-10.36, -2.49, 29.08], [-5.74, 0.77, 29.11], [-6.92, -2.44, 7.37], [-9.17, 0.84, 7.27], [-7.26, -0.23, 8.16], [-4.93, -3.42, 8.04], [-10.11, 0.12, 9.37], [-3.46, -2.31, 9.47], [-7.9, -5.55, 9.51], [-5.72, 3.29, 9.44], [-6.86, 0.15, 11.41], [-4.51, -3.22, 11.44], [-6.8, -2.35, 11.44], [-9.14, 0.82, 11.45], [-3.51, -2.38, 13.44], [-7.89, -5.56, 13.44], [-10.15, 0.0, 13.45], [-5.77, 3.35, 13.46], [-6.84, 0.03, 15.35], [-6.81, -2.35, 15.38], [-9.08, 0.86, 15.39], [-4.58, -3.18, 15.42], [-10.26, 0.14, 17.31], [-5.65, 3.21, 17.33], [-3.4, -2.35, 17.34], [-8.0, -5.6, 17.34], [-6.89, -2.38, 19.33], [-9.04, 0.86, 19.33], [-6.77, 0.0, 19.34], [-4.62, -3.07, 19.36], [-10.22, 0.03, 21.25], [-3.44, -2.35, 21.27], [-7.93, -5.56, 21.29], [-5.73, 3.24, 21.31], [-6.88, 0.14, 23.2], [-4.51, -3.21, 23.22], [-6.78, -2.35, 23.23], [-9.15, 0.83, 23.23], [-3.53, -2.44, 25.25], [-7.87, -5.56, 25.23], [-10.15, 0.0, 25.2], [-5.78, 3.35, 25.25], [-6.92, 0.01, 27.11], [-6.74, -2.35, 27.2], [-9.11, 0.83, 27.15], [-4.53, -3.23, 27.27], [-10.07, -0.05, 29.14], [-5.53, 3.21, 29.12], [-3.46, -2.4, 29.24], [-8.01, -5.66, 29.16], [-7.75, 0.41, 40.73], [-8.51, 3.08, 40.46], [-7.01, 2.55, 38.36], [-9.26, 0.94, 38.34], [-7.76, 0.41, 35.99], [-8.52, 3.09, 35.99], [-7.01, 2.54, 33.63], [-9.26, 0.93, 33.64], [-7.73, 0.41, 31.15], [-8.51, 3.01, 31.49], [-3.26, 3.62, 40.73], [-13.01, -0.13, 40.46], [-11.5, -0.66, 38.36], [-4.77, 4.16, 38.34], [-3.27, 3.62, 35.99], [-13.01, -0.12, 35.99], [-11.51, -0.67, 33.62], [-4.77, 4.15, 33.63], [-3.3, 3.62, 31.11], [-13.01, -0.17, 31.44], [-10.76, 1.48, 40.73], [-6.99, -2.27, 40.46], [-5.49, -2.8, 38.36], [-7.74, -4.41, 38.34], [-10.76, 1.48, 35.99], [-7.0, -2.26, 35.99], [-5.49, -2.78, 33.68], [-7.75, -4.42, 33.64], [-10.76, 1.62, 31.29], [-7.02, -2.2, 31.58], [-6.27, 4.69, 40.73], [-2.5, 0.94, 40.46], [-1.0, 0.41, 38.36], [-3.25, -1.2, 38.34], [-6.27, 4.69, 35.99], [-2.51, 0.95, 35.99], [-1.0, 0.41, 33.68], [-3.24, -1.19, 33.63], [-6.25, 4.76, 31.25], [-2.53, 0.97, 31.48], [-9.24, -3.87, 40.73], [-10.0, -1.2, 40.46], [-8.5, -1.73, 38.36], [-10.75, -3.34, 38.34], [-9.24, -3.87, 35.99], [-10.0, -1.19, 35.99], [-8.5, -1.72, 33.64], [-10.75, -3.33, 33.61], [-9.27, -3.92, 31.21], [-9.97, -1.16, 31.41], [-4.75, -0.66, 40.73], [-5.51, 2.01, 40.46], [-4.01, 1.48, 38.36], [-6.26, -0.13, 38.34], [-4.75, -0.66, 35.99], [-5.51, 2.02, 35.99], [-4.02, 1.48, 33.63], [-6.26, -0.1, 33.64], [-4.83, -0.8, 31.17], [-5.49, 2.04, 31.43]], "relaxed_positions_A": [[-4.69, 3.98, 7.37], [-2.41, 0.84, 7.27], [-0.51, -0.23, 8.16], [-2.7, 3.0, 8.04], [-3.35, 0.12, 9.37], [-10.21, -2.31, 9.47], [-5.67, 0.87, 9.51], [-7.95, -3.13, 9.44], [-9.09, -6.27, 11.41], [-2.28, 3.2, 11.44], [-4.57, 4.08, 11.44], [-2.38, 0.82, 11.45], [-10.27, -2.38, 13.44], [-5.66, 0.86, 13.44], [-3.39, 0.0, 13.45], [-8.0, -3.07, 13.46], [-0.09, 0.03, 15.35], [-4.59, 4.08, 15.38], [-2.32, 0.86, 15.39], [-2.35, 3.24, 15.42], [-3.51, 0.14, 17.31], [-7.88, -3.21, 17.33], [-10.15, -2.35, 17.34], [-5.77, 0.83, 17.34], [-4.66, 4.04, 19.33], [-2.28, 0.86, 19.33], [-0.01, 0.0, 19.34], [-2.39, 3.35, 19.36], [-3.46, 0.03, 21.25], [-10.19, -2.35, 21.27], [-5.7, 0.86, 21.29], [-7.96, -3.18, 21.31], [-0.13, 0.14, 23.2], [-2.28, 3.21, 23.22], [-4.55, 4.07, 23.23], [-2.4, 0.83, 23.23], [-10.22, -2.35, 25.17], [-5.67, 0.88, 25.22], [-3.44, 0.01, 25.21], [-7.96, -3.07, 25.28], [-0.19, 0.1, 27.17], [-4.56, 4.12, 27.15], [-2.44, 0.8, 27.23], [-2.39, 3.12, 26.94], [-3.43, 1.29, 29.4], [-7.58, -3.18, 29.23], [-10.31, -2.47, 29.08], [-5.95, 0.62, 29.14], [-6.92, -2.44, 7.37], [-9.17, 0.84, 7.27], [-7.26, -0.23, 8.16], [-4.93, -3.42, 8.04], [-10.11, 0.12, 9.37], [-3.46, -2.31, 9.47], [-7.9, -5.55, 9.51], [-5.72, 3.29, 9.44], [-6.86, 0.15, 11.41], [-4.51, -3.22, 11.44], [-6.8, -2.35, 11.44], [-9.14, 0.82, 11.45], [-3.51, -2.38, 13.44], [-7.89, -5.56, 13.44], [-10.15, 0.0, 13.45], [-5.77, 3.35, 13.46], [-6.84, 0.03, 15.35], [-6.81, -2.35, 15.38], [-9.08, 0.86, 15.39], [-4.58, -3.18, 15.42], [-10.26, 0.14, 17.31], [-5.65, 3.21, 17.33], [-3.4, -2.35, 17.34], [-8.0, -5.6, 17.34], [-6.89, -2.38, 19.33], [-9.04, 0.86, 19.33], [-6.77, 0.0, 19.34], [-4.62, -3.07, 19.36], [-10.22, 0.03, 21.25], [-3.44, -2.35, 21.27], [-7.93, -5.56, 21.29], [-5.73, 3.24, 21.31], [-6.88, 0.14, 23.2], [-4.51, -3.21, 23.22], [-6.78, -2.35, 23.23], [-9.15, 0.83, 23.23], [-3.54, -2.38, 25.23], [-7.92, -5.57, 25.26], [-10.21, 0.01, 25.18], [-5.8, 3.39, 25.25], [-6.98, 0.0, 26.98], [-6.73, -2.34, 27.2], [-9.16, 0.86, 27.11], [-4.47, -3.19, 27.26], [-9.97, -0.02, 29.16], [-5.34, 3.06, 29.09], [-3.37, -2.46, 29.26], [-7.96, -5.68, 29.18], [-7.73, 0.38, 40.73], [-8.49, 3.05, 40.46], [-6.99, 2.52, 38.37], [-9.24, 0.92, 38.34], [-7.73, 0.38, 35.99], [-8.49, 3.06, 35.99], [-6.98, 2.53, 33.65], [-9.24, 0.91, 33.69], [-7.73, 0.35, 31.27], [-8.5, 2.89, 31.49], [-3.24, 3.59, 40.73], [-12.98, -0.16, 40.46], [-11.48, -0.69, 38.37], [-4.74, 4.13, 38.34], [-3.24, 3.59, 35.99], [-12.98, -0.15, 35.99], [-11.48, -0.7, 33.66], [-4.74, 4.13, 33.65], [-3.26, 3.63, 31.16], [-12.99, -0.25, 31.47], [-10.73, 1.45, 40.73], [-6.97, -2.3, 40.46], [-5.47, -2.83, 38.37], [-7.72, -4.43, 38.34], [-10.74, 1.45, 35.99], [-6.97, -2.29, 35.99], [-5.46, -2.81, 33.67], [-7.73, -4.45, 33.68], [-10.75, 1.57, 31.31], [-7.0, -2.26, 31.57], [-6.24, 4.66, 40.73], [-2.48, 0.91, 40.46], [-0.97, 0.38, 38.37], [-3.22, -1.22, 38.34], [-6.25, 4.66, 35.99], [-2.48, 0.92, 35.99], [-0.97, 0.38, 33.69], [-3.22, -1.22, 33.67], [-6.25, 4.75, 31.22], [-2.54, 0.93, 31.54], [-9.21, -3.9, 40.73], [-9.97, -1.23, 40.46], [-8.47, -1.76, 38.37], [-10.72, -3.36, 38.34], [-9.22, -3.9, 35.99], [-9.98, -1.22, 35.99], [-8.48, -1.77, 33.68], [-10.71, -3.36, 33.65], [-9.24, -3.96, 31.24], [-9.96, -1.19, 31.46], [-4.72, -0.69, 40.73], [-5.48, 1.98, 40.46], [-3.98, 1.45, 38.37], [-6.23, -0.15, 38.34], [-4.73, -0.69, 35.99], [-5.49, 1.99, 35.99], [-4.0, 1.44, 33.65], [-6.23, -0.14, 33.67], [-4.77, -0.85, 31.13], [-5.48, 2.0, 31.45]], "largest_force_eV_per_A": 0.045}, "notes_on_the_results": {"warnings": ["The Fermi level has reached r²SCAN's own conduction band, whose carriers hold it back, so the barriers are less sure. The edges are read just behind the relaxed atoms.", "A negative barrier's size isn't reliable, since the edges were corrected after the charge had settled, and the k-mesh misses the band's extremum. It means that there is little or no barrier, and that the other is about the gap."]}, "run_times": ["structure search with the learned potential PET-MAD and D3 (156 atoms): 297 s on 16 vCPUs (AMD EPYC).", "r²SCAN+rVV10 potentials and edges of a bulk crystal in our DFT code (12 atoms): 21 s on 16 vCPUs (AMD EPYC).", "HSE06 band edges of a bulk crystal in our DFT code (12 atoms): 28 s on 16 vCPUs (AMD EPYC).", "r²SCAN+rVV10 relaxation of a slab in our DFT code, 3 runs (60 to 156 atoms): 61 to 1,565 s each on 16 vCPUs (AMD EPYC, Intel Xeon).", "r²SCAN+rVV10 single point of a slab in our DFT code (156 atoms): 424 s on 60 vCPUs (Intel Xeon).", "r²SCAN+rVV10 single point of a slab in our DFT code, 2 runs (60 to 96 atoms): 53 to 216 s each on 16 vCPUs (Intel Xeon)."]}